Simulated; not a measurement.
{"reaction": "Ti(CH3)2Cp2 + CH3 → Ti(CH2)(CH3)Cp2 + CH4", "what": "Abstraction in the gas: CH3 takes H from C.", "abbreviations": {"Cp": "cyclopentadienyl, C5H5"}, "about": "One reaction of two uncharged molecules in the gas. The first is a precursor for atomic layer or chemical vapour deposition, a fragment of one or the product of its earlier exchanges, and the other a co-reactant, etchant, by-product or radical that it may meet. Such reactions run where doses overlap, and are only analogues of those on a surface. The reaction was listed by rule, so the same pair may react faster in another way, and its molecules may never have been made. Each is taken as a monomer, though some, such as BH3 and many of Al's, dimerise. Formulas show which atoms are joined, and no multiple bonds.", "method": {"program": "PySCF 2.15.1, in Gaussian basis sets with density fitting. Elements beyond Kr have scalar-relativistic core potentials, and lighter ones no relativity.", "search": "The learned potential OrbMol-v2 searched each molecule's shapes, conformers and spins. It sought the path from random guesses with the bonds half made, and by drawing the free molecules together, and followed each saddle down on both sides. Isomers of one complex are taken to interconvert freely.", "structures": "The lowest few forms of each molecule and the lowest path's saddles were relaxed in ωB97X-D3(BJ), in def2-TZVP with def2-SVP on C and H. So were that path's intermediates, and the reactants' complex and the deepest one where the potential binds them by over 34 kJ/mol, in one whole spin. That functional also gave the harmonic vibrations (by finite differences), the dipoles, the Mayer bond orders and the Hirshfeld charges, whose free atoms are spherical, spin-restricted Hartree–Fock ones.", "energies": "Single points on those structures in def2-TZVPD, with no counterpoise correction. ωB97M-V is the main method, and each molecule has the spin that is lowest in it. Open shells are unrestricted, and so is a singlet saddle, pair's complex or molecule with a partly filled d shell, where ωB97X-D3(BJ) finds that lower. Those states were tested for stability only in that functional, from which the others start. The d⁰ molecules of Cr, Ru and Os were tested too, unless a doubt says otherwise, but are taken as open shells only where all four functionals prefer that by 8 kJ/mol or more, since exact exchange favours it. Other singlet molecules are restricted and untested. r²SCAN has no exact exchange, and usually puts barriers too low. Spin–orbit coupling is left out, but for the levels of free O, OH and halogen atoms, which are from separate first-order PBE0 runs in our DFT code.", "thermal_terms": "Ideal gases at 1 bar, of rigid rotors with unscaled harmonic vibrations, each in one conformer. The entropy of modes under about 100 cm⁻¹ is damped by Grimme's formula. All the methods share these terms.", "rates": "Transition-state theory from the free reactants over each saddle, with Eckart's tunnelling. That is in series with their meeting, as hard spheres 5 Å across, and with the products' parting, by detailed balance with such a meeting (or for a single product, with its falling apart at kT/h). They're forward rates, in the limit of high pressure, with any complex in a steady state. An error of 10 kJ/mol changes one eightfold at 300 °C. The shared entropies' error can be tenfold too, and isn't in the spread."}, "known_errors": ["Against measurements on small molecules, ωB97M-V missed three of our five marks. Its reaction enthalpies are off by 7 kJ/mol on average (8%) in 27 cases with no transition metal, which passed, and by 20 (24%) in 14 with one, which missed. Its 16 rates of abstraction are off threefold on average, which passed. Its 12 other rates are off twentyfold, and their changes between like cases by 106%, which missed. The worst are its only two of transition metals: Ti(NMe2)4 with NH3 is ten million times too slow, for no known reason, and Fe(CO)4 with H2, which changes spin, 20,000 times too fast. Its 20 activation energies are off by 7 kJ/mol (42%), which missed. In that order CCSD(T), which lacks that Ti case, is off by 6%, 16%, elevenfold, eightfold and 21%. Four more cases have no calculated rate. Nearly all the rates are of silanes and germanes, and none is of Mo, W, Ru, Rh or Ir, nor of an exchange between centres, a silylation, an addition to an oxo or a transfer of O.", "In 47 random cases with a rate, most of them small, a separate search from other random starts gave one over ten times higher in 1 (2%), by 300,000 times, and over ten times lower in 2.", "DFT refines only the potential's lowest saddle for a stage, unless that fails. "], "molecules": {"Ti(CH3)2Cp2": {"spin": "singlet", "reacting_bonds": ["C–H 1.10 Å, order 0.91"], "dipole_D": 1.65, "symmetry_number": 2}, "CH3": {"spin": "doublet", "dipole_D": 0.0, "symmetry_number": 6}, "Ti(CH2)(CH3)Cp2": {"spin": "doublet", "dipole_D": 1.47, "symmetry_number": 1}, "CH4": {"spin": "singlet", "reacting_bonds": ["C–H 1.10 Å, order 1.00"], "dipole_D": 0.0, "symmetry_number": 12}}, "reaction_enthalpy_at_298_K_kJ_mol": {"ωB97M-V": -34.1, "PW6B95-D3(BJ)": -39.7, "PBE0-D3(BJ)": -36.2, "r²SCAN-D4": -34.9, "range": "5.6 kJ/mol, 15% of their mean size", "signs": "agree"}, "of_which_zero_point_kJ_mol": 5.8, "reaction_entropy_at_298_K_J_mol_K": -1.2, "ωB97M-V_reaction_free_energy_at_1_bar_kJ_mol": {"100 °C": -33.7, "200 °C": -33.4, "300 °C": -33.1, "400 °C": -32.6}, "paths": [{"whole_spin": "doublet", "tries": 224, "path": "The lowest found. A lower one may exist.", "stages": [{"saddle_between": "the reactants' complex and the products' complex, by descents on the potential, whose saddle is like this one", "imaginary_mode_cm-1": "1661i", "enthalpy_over_the_free_reactants_at_298_K_kJ_mol": {"ωB97M-V": 41.3, "PW6B95-D3(BJ)": 28.9, "PBE0-D3(BJ)": 24.9, "r²SCAN-D4": 21.8, "range": "19.5 kJ/mol, 67% of their mean size", "signs": "agree"}, "of_which_zero_point_kJ_mol": -1.6, "entropy_at_298_K_J_mol_K": -136.2, "parting": ["C–H 1.28 Å, order 0.56"], "forming": ["C–H 1.42 Å, order 0.47"], "charge_on_the_first_reactants_atoms_e": 0.02, "spin_on_them": 0.48, "structure_Å": "Ti 0.00 0.00 0.00; C -0.28 0.66 1.99; H -0.22 1.75 2.16; H 0.72 0.23 2.68; H -1.14 0.26 2.56; C 2.09 0.49 0.05; H 2.61 0.14 -0.85; H 2.57 0.02 0.92; H 2.24 1.58 0.13; C 0.19 1.64 -1.73; H 1.15 1.81 -2.21; C -0.30 2.30 -0.58; H 0.23 3.06 -0.01; C -1.58 1.77 -0.27; H -2.21 2.06 0.56; C -1.87 0.76 -1.22; H -2.77 0.16 -1.25; C -0.77 0.68 -2.13; H -0.69 0.00 -2.97; C 0.51 -2.10 -0.98; H 1.09 -2.13 -1.90; C -0.90 -2.05 -0.88; H -1.59 -2.02 -1.71; C -1.24 -1.97 0.49; H -2.24 -1.87 0.90; C -0.04 -2.03 1.25; H 0.04 -2.01 2.33; C 1.04 -2.12 0.34; H 2.10 -2.17 0.60; C 1.72 -0.08 3.63; H 2.17 -1.02 3.29; H 1.20 -0.16 4.59; H 2.41 0.78 3.58"}], "lowest_complexes_found": [{"what": "the reactants' complex", "enthalpy_over_the_free_reactants_at_298_K_kJ_mol": {"ωB97M-V": -4.3, "PW6B95-D3(BJ)": -6.5, "PBE0-D3(BJ)": -4.6, "r²SCAN-D4": -3.0, "range": "3.5 kJ/mol, of values near zero", "signs": "agree"}, "entropy_at_298_K_J_mol_K": -94.8, "parting": ["C–H 1.10 Å, order 0.94"], "forming": ["C–H 3.40 Å, order 0.00"], "charge_on_the_first_reactants_atoms_e": -0.02, "spin_on_them": 0.03}]}], "rates": {"°C": [100, 200, 300, 400], "log10_rate_constant_cm3_per_molecule_and_s": {"ωB97M-V": [-18.5, -17.5, -16.7, -16.2], "PW6B95-D3(BJ)": [-16.8, -16.1, -15.6, -15.2], "PBE0-D3(BJ)": [-16.3, -15.7, -15.3, -14.9], "r²SCAN-D4": [-15.9, -15.4, -15.0, -14.7], "range": [2.6, 2.1, 1.7, 1.5]}, "ωB97M-V_log10_chance_per_collision": [-9.2, -8.3, -7.6, -7.1], "ωB97M-V_limited_at_300_°C_by": "a saddle", "ωB97M-V_tunnelling_factor_at_the_highest_saddle": [7.8, 3.3, 2.2, 1.8]}, "run_times": ["search over shapes, conformers and spins, with the learned potential OrbMol-v2, 2 runs (28 to 29 atoms): 190 to 235 s each on 16 vCPUs (AMD EPYC).", "ωB97X-D3(BJ) relaxations and vibrations, and single points in four functionals, in PySCF, 2 runs (28 to 29 atoms): 4,002 to 6,202 s each on 8 vCPUs (AMD EPYC).", "search over shapes, conformers and spins, with the learned potential OrbMol-v2, 2 runs (4 to 5 atoms): 9 to 13 s each on 4 vCPUs (AMD EPYC, Intel Xeon).", "ωB97X-D3(BJ) relaxations and vibrations, and single points in four functionals, in PySCF, 2 runs (4 to 5 atoms): 15 to 17 s each on 4 vCPUs (AMD EPYC).", "search for a reaction's path, with the learned potential OrbMol-v2, 2 runs (33 atoms): 1,895 to 2,368 s each on 16 vCPUs (AMD EPYC).", "ωB97X-D3(BJ) saddle search and vibrations, and single points in four functionals, in PySCF (33 atoms): 7,282 s on 16 vCPUs (AMD EPYC).", "ωB97X-D3(BJ) relaxation of a complex, its vibrations, and single points in four functionals, in PySCF (33 atoms): 6,020 s on 16 vCPUs (AMD EPYC)."]}